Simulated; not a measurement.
{"formula": "CaIr2GaAs", "space_group": "P4/nmm", "property": "Bader charges", "method": {"name": "r²SCAN, with Bader's analysis of the density", "program": "our DFT code", "known_error": "In our tests on over 100 crystals, our DFT code's and VASP's mean charges of an element differed by 0.01 e in the median, and by about 0.3 e at most, in perchlorates, where our DFT code's match a calculation with all the electrons."}, "notes": ["Sites are numbered by element in the order of the structure's list, and are given only where an element's atoms differ by 0.05 e or more.", "A Bader charge is not an oxidation state: in a salt it's usually smaller, and in an alloy it also counts how the atoms share the space.", "Our own script averages the atoms' charges, and gives any maximum of the density on a bond between two like atoms of a non-metal or metalloid to those atoms.", "Electrons between the atoms, as in an electride, count as an atom's unless the density has a maximum there.", "The values leave out spin–orbit coupling."], "structure": {"origin_choice": 2, "cell": {"a": 4.084, "c": 10.655}, "sites": [["Ca", "2c", 0.25, 0.25, 0.2518], ["Ir", "2a", 0.75, 0.25, 0], ["Ir", "2c", 0.25, 0.25, 0.6401], ["Ga", "2b", 0.75, 0.25, 0.5], ["As", "2c", 0.25, 0.25, 0.8671]], "relaxed_in": "r²SCAN", "starting_structure": "a guess, made by putting other elements into another crystal's structure, and relaxing or resizing it with learned potentials"}, "values": {"mean_charges_e": {"Ca": 1.43, "Ir": -0.96, "Ga": 0.52, "As": -0.03}, "charges_of_unlike_sites_e": {"Ir1": -0.52, "Ir2": -1.39}, "mean_basin_volumes_Å3": {"Ca": 12.8, "Ir": 22.7, "Ga": 13.8, "As": 16.8}}, "ground_state": {"method": "r²SCAN", "program": "our DFT code", "energy_above_hull_meV_per_atom": 10, "magnetic_order": "none"}, "run_times": {"this_property": ["Our DFT code, r²SCAN single point with Bader charges (10 atoms, 486 k-points): 33 s on 4 vCPUs (AMD EPYC)."]}}